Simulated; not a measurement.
{"series": "Wet etching by H₂F₃⁻, with 3 further water molecules: Si(OH)₃ bound to a glass's dopant through O", "what_changes": "the group that leaves", "about": "These values are gathered from the members' own records, and the series may have further members that aren't given here. A pair of members is compared in the methods that have both. The methods disagree on it if two put it in opposite orders, each by more than any stated margin, and it's otherwise too close to tell if one is within that margin. Signs are counted likewise. A percentage is null where the mean size is within the margin. Agreement between methods doesn't show that they're right.", "quantities": [{"quantity": "the free-energy barrier at 25 °C, in kJ/mol, as the largest rise from the separate reactants, their complex or an intermediate", "methods_and_checks": ["Each cluster is a free molecule, whose name gives the bond that breaks after a dash, or as atoms 1 and 2 of its SMILES, and one step's rate isn't a film's etch rate. The functionals' values are def2-TZVPD single points by PySCF 2.15.1, in SMD water unless another continuum is named, on B3LYP-D4's structures, which a learned potential proposed, and with B3LYP-D4's vibrations. Any CCSD(T) is Psi4 1.11's DLPNO, with MP2's correction to the basis limit and ωB97M-V's solvation. The separate reactants are the cluster alone, and the etchant with its waters, each at 1 mol/L but for water, which is pure. Every method's barrier is along the path whose top is the lowest found by ωB97M-V, though it may start from a minimum beside that path, and every method's highest free energy is on that same path, which needn't be the lowest by the other methods. These calculations missed their check against measurements. ωB97M-V's barriers are 13 kJ/mol (17%) off on average for molecules in water, and order 49 of 53 clearly different pairs rightly, but its differences are about as far off as the measured ones are large. Against films' etch rates it's 27 kJ/mol (30%) off for Si, Ge and their compounds, and 44 (54%) too low for metals' oxides. It orders only 24 of 35 clear pairs of films rightly, and wrongly makes nitride faster than silica in dilute HF, and Ge slower than Si in H₂O₂."], "members": [{"member": "Si(OH)₃–OSi(OH)₃", "note": "Associative.", "ωB97M-V": 35.8, "PBE0-D3(BJ)": 41.7, "r²SCAN-D4": 40.8, "LC-ωPBE-D3(BJ)": 40.0, "ωB97M-V in C-PCM": 39.1}, {"member": "Si(OH)₃–OB(OH)₂", "note": "Associative.", "ωB97M-V": 34.3, "PBE0-D3(BJ)": 39.6, "r²SCAN-D4": 39.4, "LC-ωPBE-D3(BJ)": 44.2, "ωB97M-V in C-PCM": 40.5}, {"member": "Si(OH)₃–OB(OH)₃⁻", "note": "Associative. Its record lists a doubt.", "ωB97M-V": 42.6, "PBE0-D3(BJ)": 53.3, "r²SCAN-D4": 47.5, "LC-ωPBE-D3(BJ)": 51.4, "ωB97M-V in C-PCM": 45.7}, {"member": "Si(OH)₃–OPO(OH)₂", "note": "Associative.", "ωB97M-V": 37.1, "PBE0-D3(BJ)": 43.8, "r²SCAN-D4": 36.8, "LC-ωPBE-D3(BJ)": 41.0, "ωB97M-V in C-PCM": 41.2}, {"member": "Si(OH)₃–OAs(OH)₂", "note": "Associative.", "ωB97M-V": 51.4, "PBE0-D3(BJ)": 54.2, "r²SCAN-D4": 49.0, "LC-ωPBE-D3(BJ)": 55.8, "ωB97M-V in C-PCM": 48.2}, {"member": "Si(OH)₃–OGe(OH)₃", "note": "Associative.", "ωB97M-V": 38.8, "PBE0-D3(BJ)": 48.1, "r²SCAN-D4": 41.6, "LC-ωPBE-D3(BJ)": 46.1, "ωB97M-V in C-PCM": 43.4}], "agreement": {"margin": 4.0, "all methods": {"on_each_member's_sign": {"agree": 6, "disagree": 0}, "on_each_pair's_order": {"agree": 7, "disagree": 0, "too_close_to_tell": 8}}, "PBE0-D3(BJ) against ωB97M-V": {"on_each_member's_sign": {"agree": 6, "disagree": 0}, "on_each_pair's_order": {"agree": 8, "disagree": 0, "too_close_to_tell": 7}, "mean_difference": 6.78, "mean_absolute_difference_as_percent_of_the_mean_size": 17.0, "mean_absolute_difference_in_changes_between_members_as_percent_of_their_mean_size": 48.6}, "r²SCAN-D4 against ωB97M-V": {"on_each_member's_sign": {"agree": 6, "disagree": 0}, "on_each_pair's_order": {"agree": 7, "disagree": 0, "too_close_to_tell": 8}, "mean_difference": 2.52, "mean_absolute_difference_as_percent_of_the_mean_size": 8.5, "mean_absolute_difference_in_changes_between_members_as_percent_of_their_mean_size": 51.6}, "LC-ωPBE-D3(BJ) against ωB97M-V": {"on_each_member's_sign": {"agree": 6, "disagree": 0}, "on_each_pair's_order": {"agree": 8, "disagree": 0, "too_close_to_tell": 7}, "mean_difference": 6.42, "mean_absolute_difference_as_percent_of_the_mean_size": 16.0, "mean_absolute_difference_in_changes_between_members_as_percent_of_their_mean_size": 43.4}, "ωB97M-V in C-PCM against ωB97M-V": {"on_each_member's_sign": {"agree": 6, "disagree": 0}, "on_each_pair's_order": {"agree": 7, "disagree": 0, "too_close_to_tell": 8}, "mean_difference": 3.02, "mean_absolute_difference_as_percent_of_the_mean_size": 10.2, "mean_absolute_difference_in_changes_between_members_as_percent_of_their_mean_size": 48.6}}}, {"quantity": "the path's highest free energy above the separate reactants at 25 °C, in kJ/mol", "methods_and_checks": ["Each cluster is a free molecule, whose name gives the bond that breaks after a dash, or as atoms 1 and 2 of its SMILES, and one step's rate isn't a film's etch rate. The functionals' values are def2-TZVPD single points by PySCF 2.15.1, in SMD water unless another continuum is named, on B3LYP-D4's structures, which a learned potential proposed, and with B3LYP-D4's vibrations. Any CCSD(T) is Psi4 1.11's DLPNO, with MP2's correction to the basis limit and ωB97M-V's solvation. The separate reactants are the cluster alone, and the etchant with its waters, each at 1 mol/L but for water, which is pure. Every method's barrier is along the path whose top is the lowest found by ωB97M-V, though it may start from a minimum beside that path, and every method's highest free energy is on that same path, which needn't be the lowest by the other methods. These calculations missed their check against measurements. ωB97M-V's barriers are 13 kJ/mol (17%) off on average for molecules in water, and order 49 of 53 clearly different pairs rightly, but its differences are about as far off as the measured ones are large. Against films' etch rates it's 27 kJ/mol (30%) off for Si, Ge and their compounds, and 44 (54%) too low for metals' oxides. It orders only 24 of 35 clear pairs of films rightly, and wrongly makes nitride faster than silica in dilute HF, and Ge slower than Si in H₂O₂."], "members": [{"member": "Si(OH)₃–OSi(OH)₃", "ωB97M-V": 32.0, "PBE0-D3(BJ)": 33.2, "r²SCAN-D4": 24.4, "LC-ωPBE-D3(BJ)": 40.0, "ωB97M-V in C-PCM": 38.5}, {"member": "Si(OH)₃–OB(OH)₂", "ωB97M-V": 34.3, "PBE0-D3(BJ)": 39.6, "r²SCAN-D4": 30.8, "LC-ωPBE-D3(BJ)": 44.2, "ωB97M-V in C-PCM": 40.5}, {"member": "Si(OH)₃–OB(OH)₃⁻", "ωB97M-V": 38.9, "PBE0-D3(BJ)": 46.2, "r²SCAN-D4": 30.6, "LC-ωPBE-D3(BJ)": 51.4, "ωB97M-V in C-PCM": 41.3}, {"member": "Si(OH)₃–OPO(OH)₂", "ωB97M-V": 13.9, "PBE0-D3(BJ)": 8.3, "r²SCAN-D4": -6.4, "LC-ωPBE-D3(BJ)": 16.1, "ωB97M-V in C-PCM": 22.8}, {"member": "Si(OH)₃–OAs(OH)₂", "ωB97M-V": 51.4, "PBE0-D3(BJ)": 51.9, "r²SCAN-D4": 40.5, "LC-ωPBE-D3(BJ)": 55.8, "ωB97M-V in C-PCM": 48.2}, {"member": "Si(OH)₃–OGe(OH)₃", "ωB97M-V": 37.6, "PBE0-D3(BJ)": 39.9, "r²SCAN-D4": 25.5, "LC-ωPBE-D3(BJ)": 46.1, "ωB97M-V in C-PCM": 43.4}], "agreement": {"margin": 4.0, "all methods": {"on_each_member's_sign": {"agree": 5, "disagree": 1}, "on_each_pair's_order": {"agree": 9, "disagree": 0, "too_close_to_tell": 6}}, "PBE0-D3(BJ) against ωB97M-V": {"on_each_member's_sign": {"agree": 6, "disagree": 0}, "on_each_pair's_order": {"agree": 12, "disagree": 0, "too_close_to_tell": 3}, "mean_difference": 1.83, "mean_absolute_difference_as_percent_of_the_mean_size": 10.7, "mean_absolute_difference_in_changes_between_members_as_percent_of_their_mean_size": 37.8}, "r²SCAN-D4 against ωB97M-V": {"on_each_member's_sign": {"agree": 5, "disagree": 1}, "on_each_pair's_order": {"agree": 10, "disagree": 0, "too_close_to_tell": 5}, "mean_difference": -10.4, "mean_absolute_difference_as_percent_of_the_mean_size": 30.1, "mean_absolute_difference_in_changes_between_members_as_percent_of_their_mean_size": 47.3}, "LC-ωPBE-D3(BJ) against ωB97M-V": {"on_each_member's_sign": {"agree": 6, "disagree": 0}, "on_each_pair's_order": {"agree": 12, "disagree": 0, "too_close_to_tell": 3}, "mean_difference": 7.58, "mean_absolute_difference_as_percent_of_the_mean_size": 21.9, "mean_absolute_difference_in_changes_between_members_as_percent_of_their_mean_size": 32.4}, "ωB97M-V in C-PCM against ωB97M-V": {"on_each_member's_sign": {"agree": 6, "disagree": 0}, "on_each_pair's_order": {"agree": 10, "disagree": 0, "too_close_to_tell": 5}, "mean_difference": 4.43, "mean_absolute_difference_as_percent_of_the_mean_size": 15.9, "mean_absolute_difference_in_changes_between_members_as_percent_of_their_mean_size": 34.6}}}]}